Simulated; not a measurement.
{"material": "Fm-3m MnSe(100) on R-3 BaSnF₆(10-10)", "family": "junctions of semiconductors and insulators", "design": {"substrate": "BaSnF6", "film": "MnSe", "fit": 1}, "method": "One abrupt interface between two stoichiometric slabs in vacuum, at 0 K, with the film strained to the substrate. Indices are on the axes of each space group's standard setting. Each crystal was relaxed beforehand in r²SCAN+rVV10 in VASP. The learned potential PET-MAD ranked its faces and endings, and with D3 chose the arrangement, and but for magnetic metals and some other magnets set the film's thinning and inner displacements and each slab's far face, which DFT holds as they are. r²SCAN+rVV10 in our DFT code (PAW, 480 eV, dipole correction) relaxed up to 6 Å on each side of the interface, and the same atoms of each slab alone, for up to three pairs of endings. The values are those of the pair with the highest work of separation less the cost of its two cuts, which is the potential's less what the bare slabs gain in DFT. Band edges are those of the unstrained bulk crystals in HSE06, plus any spin–orbit shift from r²SCAN in VASP, lined up by the atoms' potentials in each slab's middle, and followed to the interface along any field there.", "check_against_measurements": {"summary": "The valence offsets were compared with published measurements on 103 pairs, whatever face was measured, and the conduction offsets on 40, many of them derived from measured gaps. They were 0.91 and 0.93 eV off (root mean square). Half of the valence offsets were within 0.38 eV, but 19 missed by over 1 eV, and the worst by 3.9 eV. Sorted afterwards, those with a face that is said to be made neutral by a partly filled plane, or with a warning of a field, did no better than predicting no change, and those with a gap of over 6 eV were about 1.2 eV off. The work and the dipole are unchecked. About a fifth of the library was added after this comparison: most of its magnets, ordered alloys and semimetals, every crystal of over 24 atoms, and those with Pr, Nd or a noble gas.", "properties": {"valence offset": {"bar": "missed, with a mean error in a change of 0.92 eV, against a bar of 0.35 and 1.76 for predicting no change", "least_change_taken_as_resolved": "0.95 eV"}, "conduction offset": {"bar": "missed, with a mean error in a change of 0.70 eV, against a bar of 0.35 and 1.42 for predicting no change", "least_change_taken_as_resolved": "0.95 eV"}}}, "known_limit": "Our DFT code often warns that a k-mesh, which is shifted off Γ, lacks the crystal's symmetry. For 107 bulk crystals with that warning, the HSE06 gaps were within 0.1 eV of VASP's. Its effect on the slabs is untested.", "warnings": ["HSE06 can miss a magnet's gap by over 1 eV. It makes those of iron(III)'s and chromium(III)'s oxides too wide, and those of manganese(II)'s compounds too narrow.", "Nothing tests how far the two crystals would react in time, or whether this interface could be grown. Other faces, endings or oxygen contents can give very different values."], "caution": "Some of these results are doubtful; see the notes after them.", "substrate": {"formula": "BaSnF6", "space_group": "R-3", "lattice_lengths_A": [7.32, 7.32, 7.318], "face": "(10-10)", "cells_in_the_ending": 1, "outer_planes_before_relaxing": "F, F at 0.4 Å, F at 1.1 Å, BaSn at 1.5 Å (the cut goes through a plane of F₂, and leaves it partly filled, with F)", "on_the_relaxed_bare_face": "each element's outermost atom lies at a depth of 0.0 Å for F, 1.4 Å for Sn and 1.6 Å for Ba", "hse06_gap_eV": 7.75, "r2scan_rvv10_gap_without_spin_orbit_coupling_eV": 6.27, "spin_orbit_coupling_included": true, "bare_ionisation_energy_eV": 11.16, "bare_electron_affinity_eV": 3.41}, "film": {"formula": "MnSe", "space_group": "Fm-3m", "lattice_lengths_A": [5.398, 5.398, 5.398], "face": "(100)", "cells_in_the_ending": 1, "outer_planes_before_relaxing": "Mn₂Se₂, Mn₂Se₂ at 2.7 Å", "on_the_relaxed_bare_face": "each element's outermost atom lies at a depth of 0.0 Å for Se and 0.4 Å for Mn", "space_group_note": "The group is that without the spins. The cell was relaxed in a magnetic order of lower symmetry.", "note": "The lattice lengths are the unstrained crystal's, and the bare levels the strained film's.", "hse06_gap_eV": 2.2, "r2scan_rvv10_gap_without_spin_orbit_coupling_eV": 1.45, "spin_orbit_coupling_included": true, "bare_ionisation_energy_eV": 4.94, "bare_electron_affinity_eV": 2.74}, "fit": "2 cells of MnSe(100) on 1 of BaSnF₆(10-10), with [01-1] along [0001], in 53.6 Å² and 144 atoms; the film is strained by −4.1% and −4.2% in the plane and +2.4% along its normal", "values": {"valence_offset_eV": 5.89, "conduction_offset_eV": 0.33, "work_of_separation_J_per_m2": 0.37, "shortest_distance_across_A": 2.11, "interface_dipole_eV": -0.34, "alignment": "staggered (type II), with the lower conduction edge in BaSnF₆ and the higher valence edge in MnSe"}, "standard_errors": {}, "definitions": {"valence_offset_eV": "The film's valence edge less the substrate's.", "conduction_offset_eV": "The film's conduction edge less the substrate's.", "work_of_separation_J_per_m2": "The energy to part the interface into two relaxed slabs, with the film still strained.", "shortest_distance_across_A": "The shortest distance between an atom of the substrate and one of the film.", "interface_dipole_eV": "How far joining raises the film's levels against the substrate's, from where a common vacuum level puts them."}, "search": ["the learned potential PET-MAD, with D3's dispersion, relaxed 32 placings, and has a work of separation of 0.68 J/m² for this one", "BaSnF₆ ends, before relaxing and in one cell of its face, in F, F at 0.4 Å, F at 1.1 Å, BaSn at 1.5 Å (the cut goes through a plane of F₂, and leaves it partly filled, with F)", "MnSe ends, before relaxing and in one cell of its face, in Mn₂Se₂, Mn₂Se₂ at 2.7 Å", "the potential has no spin, and was given Mg in place of Mn"], "other_endings": [], "bonding": "shortest distance across 2.11 Å (Mn–F, the film's atom first); contacts within 1.17 times their covalent radii and 0.7 Å of both atoms' shortest: Mn–F 3.7 per nm² at 2.11–2.13 Å, Se–Sn 1.9 per nm² at 2.74 Å, Se–Ba 1.9 per nm² at 3.35 Å", "magnetism": ["bulk MnSe is antiferromagnetic, with 4.4 µB on Mn, which came lowest from 3 collinear starts in VASP's r²SCAN before it was relaxed, by 59 meV for each magnetic atom; longer and non-collinear orders weren't tried, and the real crystal's may differ", "in our DFT code's spheres, which differ from VASP's, its magnetic atoms nearest the interface have 4.0 to 4.2 µB on Mn, against 4.3 µB on Mn at the bare face; inside the slab they have 4.2 µB on Mn", "MnSe's cells are counted as magnetic ones, and its slab's moments needn't cancel", "MnSe's spin–orbit shifts are for one arbitrary direction of its spins", "with spins started as in the bulk, the joined cell has 0.0 µB, and its parts 0.0"], "moments_of_the_structures_atoms_bohr_magnetons": [0.0, 0.0, 0.0, -0.0, -0.0, 0.0, 0.0, 0.0, 0.0, 0.0, 0.0, 0.0, -0.0, 0.0, 0.0, 0.0, 0.0, 0.0, 0.0, 0.0, -0.0, 0.0, 0.0, 0.0, 0.0, 0.0, 0.0, 0.0, -0.0, 0.0, 0.0, 0.0, 0.0, 0.0, 0.0, 0.0, -0.0, -0.0, 0.0, 0.0, 0.0, -0.0, 0.0, -0.0, -0.0, 0.0, -0.0, -0.0, 0.0, 0.0, -0.0, -0.0, -0.0, 0.0, -0.0, 0.0, 0.0, -0.0, -0.0, 0.0, 0.0, -0.0, -0.0, 0.0, -0.0, 0.0, 0.01, -0.0, 0.01, -0.01, -0.03, 0.04, 4.28, 0.02, -4.27, -0.02, 4.27, -0.01, -4.27, 0.01, 4.25, 0.0, -4.25, -0.0, 4.25, -0.0, -4.25, 0.0, 4.25, -0.0, -4.25, -0.0, 4.25, 0.0, -4.24, -0.0, 4.25, 0.01, -4.24, 0.0, 4.23, 0.01, -4.25, -0.0, 4.21, -0.01, -4.15, -0.0, 4.28, 0.02, -4.27, -0.02, 4.27, -0.01, -4.27, 0.01, 4.25, 0.0, -4.25, -0.0, 4.25, -0.0, -4.25, 0.0, 4.25, -0.0, -4.25, 0.0, 4.25, 0.0, -4.25, 0.0, 4.25, -0.0, -4.24, 0.0, 4.25, 0.0, -4.27, -0.0, 3.96, -0.01, -3.99, 0.03], "structure": {"cell_A": [[7.318, 0.0, 0.0], [0.0, 7.32, 0.0], [0.0, 0.0, 57.6]], "symbols": "F F F Ba Sn F F F F F F Ba Sn F F F F F F Ba Sn F F F F F F Ba Sn F F F F F F Ba Sn F F F F F F Ba Sn F F F F F F Ba Sn F F F F F F Ba Sn F F F F F F Ba Sn F F F Mn Se Mn Se Mn Se Mn Se Mn Se Mn Se Mn Se Mn Se Mn Se Mn Se Mn Se Mn Se Mn Se Mn Se Mn Se Mn Se Mn Se Mn Se Mn Se Mn Se Mn Se Mn Se Mn Se Mn Se Mn Se Mn Se Mn Se Mn Se Mn Se Mn Se Mn Se Mn Se Mn Se Mn Se Mn Se Mn Se", "substrate_atoms": 72, "positions_from_the_learned_potential_A": [[4.75, 7.03, 6.82], [0.14, 1.07, 7.18], [0.07, 5.91, 7.9], [2.41, 7.28, 8.41], [6.12, 0.06, 8.2], [4.87, 1.55, 8.68], [7.18, 3.29, 9.0], [2.46, 4.73, 9.23], [4.92, 6.19, 9.31], [7.25, 0.45, 9.8], [2.41, 2.18, 9.88], [4.91, 3.66, 10.44], [1.2, 3.68, 10.36], [0.05, 5.21, 10.85], [2.44, 6.92, 11.07], [4.85, 1.09, 11.45], [0.04, 2.61, 11.57], [2.48, 4.05, 11.83], [4.88, 5.83, 12.16], [7.3, 0.03, 12.52], [3.65, 0.0, 12.58], [2.43, 1.5, 12.96], [4.87, 3.24, 13.19], [0.01, 4.75, 13.58], [2.43, 6.23, 13.68], [4.89, 0.42, 14.06], [0.01, 2.16, 14.29], [2.44, 3.66, 14.68], [6.1, 3.66, 14.68], [4.87, 5.16, 15.07], [7.31, 6.9, 15.3], [2.45, 1.09, 15.69], [4.87, 2.57, 15.79], [0.01, 4.08, 16.18], [2.45, 5.82, 16.41], [4.88, 0.0, 16.79], [1.22, 0.0, 16.79], [7.31, 1.5, 17.18], [2.43, 3.24, 17.41], [4.89, 4.75, 17.8], [7.31, 6.23, 17.9], [2.45, 0.42, 18.29], [4.89, 2.16, 18.52], [7.32, 3.66, 18.91], [3.66, 3.66, 18.91], [2.43, 5.16, 19.3], [4.87, 6.9, 19.53], [0.01, 1.09, 19.91], [2.43, 2.57, 20.01], [4.89, 4.08, 20.4], [0.03, 5.81, 20.67], [2.46, 0.01, 20.99], [6.11, 7.3, 20.99], [4.9, 1.48, 21.44], [7.29, 3.31, 21.78], [2.43, 4.82, 22.14], [4.97, 6.22, 22.2], [0.03, 0.44, 22.48], [2.39, 2.14, 22.69], [4.87, 3.62, 23.09], [1.26, 3.66, 23.24], [0.03, 5.13, 23.76], [2.48, 7.07, 24.1], [4.62, 1.06, 24.21], [0.01, 2.6, 24.37], [2.63, 3.89, 24.62], [4.97, 5.95, 25.43], [7.28, 0.08, 25.05], [3.64, 0.09, 25.7], [2.19, 1.45, 26.22], [2.1, 5.99, 26.26], [5.3, 1.36, 26.44], [5.56, 5.4, 50.51], [0.07, 7.23, 50.78], [1.9, 5.4, 50.51], [3.73, 7.23, 50.78], [0.08, 7.22, 47.99], [1.91, 5.39, 47.83], [3.74, 7.22, 47.98], [5.56, 5.39, 47.83], [1.91, 5.4, 45.07], [3.74, 7.23, 45.07], [5.56, 5.4, 45.07], [0.08, 7.23, 45.07], [3.74, 7.23, 42.3], [5.57, 5.4, 42.3], [0.08, 7.23, 42.3], [1.91, 5.4, 42.3], [5.57, 5.4, 39.54], [0.08, 7.23, 39.54], [1.91, 5.4, 39.54], [3.74, 7.23, 39.54], [0.09, 7.23, 36.77], [1.92, 5.4, 36.77], [3.75, 7.23, 36.77], [5.58, 5.4, 36.77], [1.92, 5.4, 34.01], [3.75, 7.23, 34.01], [5.58, 5.4, 34.01], [0.09, 7.23, 34.01], [3.74, 7.23, 31.32], [5.58, 5.39, 31.25], [0.11, 7.23, 31.13], [1.92, 5.4, 31.25], [5.6, 5.33, 28.61], [0.08, 7.21, 28.44], [1.92, 1.77, 28.23], [3.76, 7.17, 28.39], [5.56, 1.74, 50.51], [0.07, 3.57, 50.78], [1.9, 1.74, 50.51], [3.73, 3.57, 50.78], [0.08, 3.56, 47.99], [1.91, 1.73, 47.83], [3.74, 3.56, 47.98], [5.56, 1.73, 47.83], [1.91, 1.74, 45.07], [3.74, 3.57, 45.07], [5.56, 1.74, 45.07], [0.08, 3.57, 45.07], [3.74, 3.57, 42.3], [5.57, 1.74, 42.3], [0.08, 3.57, 42.3], [1.91, 1.74, 42.3], [5.57, 1.74, 39.54], [0.08, 3.57, 39.54], [1.91, 1.74, 39.54], [3.74, 3.57, 39.54], [0.09, 3.57, 36.77], [1.92, 1.74, 36.77], [3.75, 3.57, 36.77], [5.58, 1.74, 36.77], [1.92, 1.74, 34.01], [3.75, 3.57, 34.01], [5.58, 1.74, 34.01], [0.09, 3.57, 34.01], [3.73, 3.57, 31.06], [5.58, 1.74, 31.2], [0.12, 3.56, 31.02], [1.93, 1.73, 31.19], [5.57, 1.76, 28.33], [0.08, 3.56, 28.23], [1.9, 5.37, 28.1], [3.74, 3.59, 28.38]], "relaxed_positions_A": [[4.75, 7.03, 6.82], [0.14, 1.07, 7.18], [0.07, 5.91, 7.9], [2.41, 7.28, 8.41], [6.12, 0.06, 8.2], [4.87, 1.55, 8.68], [7.18, 3.29, 9.0], [2.46, 4.73, 9.23], [4.92, 6.19, 9.31], [7.25, 0.45, 9.8], [2.41, 2.18, 9.88], [4.91, 3.66, 10.44], [1.2, 3.68, 10.36], [0.05, 5.21, 10.85], [2.44, 6.92, 11.07], [4.85, 1.09, 11.45], [0.04, 2.61, 11.57], [2.48, 4.05, 11.83], [4.88, 5.83, 12.16], [7.3, 0.03, 12.52], [3.65, 0.0, 12.58], [2.43, 1.5, 12.96], [4.87, 3.24, 13.19], [0.01, 4.75, 13.58], [2.43, 6.23, 13.68], [4.89, 0.42, 14.06], [0.01, 2.16, 14.29], [2.44, 3.66, 14.68], [6.1, 3.66, 14.68], [4.87, 5.16, 15.07], [7.31, 6.9, 15.3], [2.45, 1.09, 15.69], [4.87, 2.57, 15.79], [0.01, 4.08, 16.18], [2.45, 5.82, 16.41], [4.88, 0.0, 16.79], [1.22, 0.0, 16.79], [7.31, 1.5, 17.18], [2.43, 3.24, 17.41], [4.89, 4.75, 17.8], [7.31, 6.23, 17.9], [2.45, 0.42, 18.29], [4.89, 2.16, 18.52], [7.32, 3.66, 18.91], [3.66, 3.66, 18.91], [2.43, 5.16, 19.3], [4.87, 6.9, 19.53], [0.01, 1.09, 19.91], [2.43, 2.57, 20.01], [4.89, 4.08, 20.4], [0.03, 5.82, 20.64], [2.48, 0.0, 21.11], [6.11, 7.31, 21.0], [4.9, 1.49, 21.42], [7.29, 3.31, 21.73], [2.42, 4.8, 22.09], [4.96, 6.21, 22.17], [0.04, 0.43, 22.47], [2.38, 2.15, 22.69], [4.86, 3.62, 23.18], [1.24, 3.67, 23.21], [0.01, 5.14, 23.7], [2.48, 7.03, 24.01], [4.59, 1.08, 24.14], [-0.02, 2.6, 24.31], [2.59, 3.93, 24.6], [4.95, 5.94, 25.28], [7.31, 0.07, 25.08], [3.64, 0.09, 25.64], [2.21, 1.45, 26.1], [2.1, 6.03, 26.23], [5.3, 1.31, 26.38], [5.56, 5.4, 50.45], [0.08, 7.22, 50.72], [1.9, 5.4, 50.45], [3.73, 7.22, 50.72], [0.08, 7.22, 47.92], [1.91, 5.39, 47.77], [3.74, 7.22, 47.92], [5.57, 5.39, 47.77], [1.91, 5.4, 45.0], [3.74, 7.23, 45.0], [5.57, 5.4, 45.0], [0.08, 7.23, 45.0], [3.74, 7.23, 42.24], [5.57, 5.4, 42.24], [0.08, 7.23, 42.24], [1.91, 5.4, 42.24], [5.57, 5.4, 39.48], [0.09, 7.23, 39.48], [1.91, 5.4, 39.48], [3.74, 7.23, 39.48], [0.09, 7.23, 36.71], [1.92, 5.4, 36.71], [3.75, 7.23, 36.71], [5.58, 5.4, 36.71], [1.92, 5.4, 33.95], [3.75, 7.23, 33.95], [5.58, 5.4, 33.95], [0.09, 7.23, 33.95], [3.71, 7.23, 31.31], [5.56, 5.38, 31.23], [0.07, 7.22, 31.11], [1.9, 5.4, 31.16], [5.66, 5.35, 28.66], [0.09, 7.22, 28.43], [1.96, 1.78, 28.39], [3.79, 7.17, 28.37], [5.56, 1.74, 50.45], [0.08, 3.56, 50.72], [1.9, 1.74, 50.45], [3.73, 3.56, 50.72], [0.08, 3.56, 47.92], [1.91, 1.73, 47.77], [3.74, 3.56, 47.92], [5.57, 1.73, 47.77], [1.91, 1.74, 45.0], [3.74, 3.57, 45.0], [5.57, 1.74, 45.0], [0.08, 3.57, 45.0], [3.74, 3.57, 42.24], [5.57, 1.74, 42.24], [0.08, 3.57, 42.24], [1.91, 1.74, 42.24], [5.57, 1.74, 39.48], [0.09, 3.57, 39.48], [1.91, 1.74, 39.48], [3.74, 3.57, 39.48], [0.09, 3.57, 36.71], [1.92, 1.74, 36.71], [3.75, 3.57, 36.71], [5.58, 1.74, 36.71], [1.92, 1.74, 33.95], [3.75, 3.57, 33.95], [5.58, 1.74, 33.95], [0.09, 3.57, 33.95], [3.7, 3.56, 30.99], [5.55, 1.74, 31.17], [0.08, 3.57, 30.94], [1.9, 1.73, 31.14], [5.59, 1.76, 28.42], [0.09, 3.56, 28.17], [1.91, 5.37, 28.25], [3.77, 3.6, 28.3]], "largest_force_eV_per_A": 0.07}, "notes_on_the_results": {"warnings": ["BaSnF₆'s bare levels, and so the dipole, are those of its partly filled plane, and may be far from a real surface's. So may the line-up, where the crystals hardly bond."]}, "run_times": ["structure search with the learned potential PET-MAD and D3 (144 atoms): 458 s on 16 vCPUs (Intel Xeon).", "r²SCAN+rVV10 potentials and edges of a bulk crystal in our DFT code, 2 runs (4 to 8 atoms): 6 to 10 s each on 16 vCPUs (AMD EPYC).", "HSE06 band edges of a bulk crystal in our DFT code, 2 runs (4 to 8 atoms): 8 to 18 s each on 16 vCPUs (AMD EPYC).", "r²SCAN+rVV10 relaxation of a slab in our DFT code, 3 runs (72 to 144 atoms): 40 to 1,056 s each on 16 vCPUs (AMD EPYC).", "r²SCAN+rVV10 single point of a slab in our DFT code (144 atoms): 357 s on 60 vCPUs (Intel Xeon).", "r²SCAN+rVV10 single point of a slab in our DFT code, 2 runs (72 atoms): 47 to 161 s each on 16 vCPUs (AMD EPYC)."]}